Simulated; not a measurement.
{"series": "Ordered monolayers: R–SO₃H → RSO₃* + ½ H₂; bare Pt(111); 3.75 molecules per nm²", "what_changes": "the tail", "about": "These values are gathered from the members' own records, and the series may have further members that aren't given here. A pair of members is compared in the methods that have both. The methods disagree on it if two put it in opposite orders, each by more than any stated margin, and it's otherwise too close to tell if one is within that margin. Signs are counted likewise. A percentage is null where the mean size is within the margin. Agreement between methods doesn't show that they're right.", "quantities": [{"quantity": "the energy of the equation, per molecule, in eV", "methods_and_checks": ["Plane-wave PAW DFT in VASP 6.6.1, at 0 K with no vibrations. rev-vdW-DF2 relaxed the structures, and r²SCAN+rVV10, optB88-vdW and BEEF-vdW are single points on those. These calculations missed our marks against measured monolayers, as their changes of work function are off by 69 to 87%, mostly too negative, and their energies are unchecked. A second, harder search of 55 random layers found a packing over 0.1 eV lower for 3 of them, by up to 0.3 eV (16%). It moved their changes of work function, which depend strongly on the packing, by about 0.14 eV (12%) on average, and by up to 1.6 eV."], "members": [{"member": "R = butyl", "rev-vdW-DF2": -0.72, "r²SCAN+rVV10": -0.91, "optB88-vdW": -0.94, "BEEF-vdW": -0.25}, {"member": "R = phenyl", "note": "A ring has leant over, and binds the metal through its own carbons, so its values are unlike an upright layer's, which in BEEF-vdW is often the lower.", "rev-vdW-DF2": -0.84, "r²SCAN+rVV10": -1.11, "optB88-vdW": -0.89, "BEEF-vdW": 0.1}, {"member": "R = octyl", "rev-vdW-DF2": -1.05, "r²SCAN+rVV10": -1.24, "optB88-vdW": -1.41, "BEEF-vdW": -0.59}, {"member": "R = 1H,1H,2H,2H-perfluorodecyl", "note": "One of the face's Pt has moved by 1.1 Å under the layer, and the values include that change of the face.", "rev-vdW-DF2": -1.06, "r²SCAN+rVV10": -1.67, "optB88-vdW": -1.77, "BEEF-vdW": -0.8}, {"member": "R = dodecyl", "rev-vdW-DF2": -1.4, "r²SCAN+rVV10": -1.59, "optB88-vdW": -1.89, "BEEF-vdW": -0.88}, {"member": "R = octadecyl", "rev-vdW-DF2": -1.93, "r²SCAN+rVV10": -2.11, "optB88-vdW": -2.63, "BEEF-vdW": -1.32}], "agreement": {"margin": 0.1, "all methods": {"on_each_member's_sign": {"agree": 5, "disagree": 0, "too_close_to_tell": 1}, "on_each_pair's_order": {"agree": 12, "disagree": 1, "too_close_to_tell": 2}}, "r²SCAN+rVV10 against rev-vdW-DF2": {"on_each_member's_sign": {"agree": 6, "disagree": 0}, "on_each_pair's_order": {"agree": 13, "disagree": 0, "too_close_to_tell": 2}, "mean_difference": -0.272, "mean_absolute_difference_as_percent_of_the_mean_size": 23.3, "mean_absolute_difference_in_changes_between_members_as_percent_of_their_mean_size": 30.9}, "optB88-vdW against rev-vdW-DF2": {"on_each_member's_sign": {"agree": 6, "disagree": 0}, "on_each_pair's_order": {"agree": 13, "disagree": 0, "too_close_to_tell": 2}, "mean_difference": -0.422, "mean_absolute_difference_as_percent_of_the_mean_size": 36.1, "mean_absolute_difference_in_changes_between_members_as_percent_of_their_mean_size": 62.9}, "BEEF-vdW against rev-vdW-DF2": {"on_each_member's_sign": {"agree": 5, "disagree": 0, "too_close_to_tell": 1}, "on_each_pair's_order": {"agree": 12, "disagree": 1, "too_close_to_tell": 2}, "mean_difference": 0.543, "mean_absolute_difference_as_percent_of_the_mean_size": 46.6, "mean_absolute_difference_in_changes_between_members_as_percent_of_their_mean_size": 50.4}}}, {"quantity": "the change of work function, in eV", "methods_and_checks": ["Plane-wave PAW DFT in VASP 6.6.1, at 0 K with no vibrations. rev-vdW-DF2 relaxed the structures, and r²SCAN+rVV10, optB88-vdW and BEEF-vdW are single points on those. These calculations missed our marks against measured monolayers, as their changes of work function are off by 69 to 87%, mostly too negative, and their energies are unchecked. A second, harder search of 55 random layers found a packing over 0.1 eV lower for 3 of them, by up to 0.3 eV (16%). It moved their changes of work function, which depend strongly on the packing, by about 0.14 eV (12%) on average, and by up to 1.6 eV."], "members": [{"member": "R = butyl", "rev-vdW-DF2": -0.26, "r²SCAN+rVV10": -0.18, "optB88-vdW": -0.2, "BEEF-vdW": -0.06}, {"member": "R = phenyl", "note": "A ring has leant over, and binds the metal through its own carbons, so its values are unlike an upright layer's, which in BEEF-vdW is often the lower.", "rev-vdW-DF2": 0.24, "r²SCAN+rVV10": 0.35, "optB88-vdW": 0.28, "BEEF-vdW": 0.44}, {"member": "R = octyl", "rev-vdW-DF2": -0.26, "r²SCAN+rVV10": -0.18, "optB88-vdW": -0.21, "BEEF-vdW": -0.07}, {"member": "R = 1H,1H,2H,2H-perfluorodecyl", "note": "One of the face's Pt has moved by 1.1 Å under the layer, and the values include that change of the face.", "rev-vdW-DF2": -0.59, "r²SCAN+rVV10": -0.54, "optB88-vdW": -0.54, "BEEF-vdW": -0.34}, {"member": "R = dodecyl", "rev-vdW-DF2": -0.25, "r²SCAN+rVV10": -0.17, "optB88-vdW": -0.2, "BEEF-vdW": -0.06}, {"member": "R = octadecyl", "rev-vdW-DF2": -0.25, "r²SCAN+rVV10": -0.17, "optB88-vdW": -0.19, "BEEF-vdW": -0.06}], "agreement": {"margin": 0.3, "all methods": {"on_each_member's_sign": {"agree": 1, "disagree": 0, "too_close_to_tell": 5}, "on_each_pair's_order": {"agree": 5, "disagree": 0, "too_close_to_tell": 10}}, "r²SCAN+rVV10 against rev-vdW-DF2": {"on_each_member's_sign": {"agree": 1, "disagree": 0, "too_close_to_tell": 5}, "on_each_pair's_order": {"agree": 9, "disagree": 0, "too_close_to_tell": 6}, "mean_difference": 0.08, "mean_absolute_difference_as_percent_of_the_mean_size": 25.9, "mean_absolute_difference_in_changes_between_members_as_percent_of_their_mean_size": null}, "optB88-vdW against rev-vdW-DF2": {"on_each_member's_sign": {"agree": 1, "disagree": 0, "too_close_to_tell": 5}, "on_each_pair's_order": {"agree": 9, "disagree": 0, "too_close_to_tell": 6}, "mean_difference": 0.0517, "mean_absolute_difference_as_percent_of_the_mean_size": 16.8, "mean_absolute_difference_in_changes_between_members_as_percent_of_their_mean_size": null}, "BEEF-vdW against rev-vdW-DF2": {"on_each_member's_sign": {"agree": 1, "disagree": 0, "too_close_to_tell": 5}, "on_each_pair's_order": {"agree": 5, "disagree": 0, "too_close_to_tell": 10}, "mean_difference": 0.203, "mean_absolute_difference_as_percent_of_the_mean_size": 65.9, "mean_absolute_difference_in_changes_between_members_as_percent_of_their_mean_size": null}}}]}